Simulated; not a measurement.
{"formula": "CsCmSiS4", "space_group": "Pnma", "property": "Bader charges", "method": {"name": "r²SCAN+rVV10, with Bader's analysis of the density", "program": "our DFT code", "known_error": "In our tests on over 100 crystals, our DFT code's and VASP's mean charges of an element differed by 0.01 e in the median, and by about 0.3 e at most, in perchlorates, where our DFT code's match a calculation with all the electrons."}, "notes": ["A Bader charge is not an oxidation state: in a salt it's usually smaller, and in an alloy it also counts how the atoms share the space.", "Our own script averages the atoms' charges, and gives any maximum of the density on a bond between two like atoms of a non-metal or metalloid to those atoms.", "The values leave out spin–orbit coupling.", "The remaining notes are on the crystal's structure and ground state.", "Nearly all the compounds of Cm from which the hull is built are copies of like elements' compounds, so a missing competing phase is likelier than usual.", "The gap in r²SCAN+rVV10 is typically 20 to 30% too narrow, by our tests.", "With spin–orbit coupling a gap in r²SCAN+rVV10 is usually too narrow, so it needn't be nearer the real one than the gap without.", "r²SCAN+rVV10 can choose the wrong magnetic order, or give one to a crystal that really has none."], "caution": "The crystal's structure or ground state is in some doubt; see the notes after the results.", "values": {"mean_charges_e": {"Cs": 0.84, "Cm": 1.9, "Si": 2.71, "S": -1.36}, "mean_basin_volumes_Å3": {"Cs": 37.9, "Cm": 19.5, "Si": 5.3, "S": 31.1}}, "structure": {"cell": {"a": 17.667, "b": 6.665, "c": 6.368}, "sites": [["Cs", "4c", 0.2179, 0.25, 0.0048], ["Cm", "4c", 0.4777, 0.25, 0.2062], ["Si", "4c", 0.415, 0.25, 0.7104], ["S", "4c", 0.0305, 0.25, 0.8785], ["S", "4c", 0.3435, 0.25, 0.4476], ["S", "8d", 0.1026, 0.4995, 0.4126]], "relaxed_in": "r²SCAN+rVV10", "starting_structure": "a guess, made by putting other elements into another crystal's structure, with its cell estimated from like compounds, by learned potentials and a fit to DFT's volumes"}, "ground_state": {"method": "r²SCAN+rVV10", "program": "our DFT code", "energy_above_hull_meV_per_atom": 6, "magnetic_order": "antiferromagnetic"}, "notes_on_the_results": {"notes": ["The remaining notes are on the crystal's structure and ground state.", "The crystal lies 6 meV per atom above another structure of this formula, one built by analogy with a form of CsGdSiS₄, in space group P2_12_12_1."]}, "run_times": {"this_property": ["Our DFT code, r²SCAN+rVV10 single point with Bader charges (28 atoms, 60 k-points, spin-polarised): 1.8 min on 16 vCPUs (Intel Xeon)."]}}